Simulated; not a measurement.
{"formula": "AgAlMo2O8", "space_group": "C2/c", "property": "orbital make-up of the electronic states", "method": {"name": "r²SCAN, with Löwdin's projections of the states", "program": "our DFT code", "known_error": "In our tests on 61 crystals, our DFT code and VASP agreed within 0.05 eV on a centre and 1 point on a share nine times in ten, but another choice of orbitals often changes a share by 10 to 60% of itself, and typically moves a centre by 0.1 eV, or by 0.3 for an early metal's d and 0.7 for a metal's p."}, "notes": ["Our DFT code projects the states on free atoms' orbitals, made orthogonal by Löwdin's method, and our own script averages over energy, so counts and shares are approximate.", "A shell's centre is the mean energy of the middle 80% of its filled states, over all its element's atoms, and its marks are the means around their 10% and 90% points. Its count includes its share of the bonds, so a formally empty shell has one too.", "What a shell has below the lowest energy that is counted, as in the 2s bands of N, O and F, is left out, so its count can be short.", "Energies are from the valence-band top, and states are counted down to −12 eV. A shell may have gaps between its marks, so its centre is a mean and needn't be a level. Weight in a distant band can pull a mark far out, and the centre too.", "The shares of the highest filled and the lowest empty state are means over any states that are degenerate with them. Those within 0.3 eV can differ, since a flatter band nearby can outweigh that state.", "The rest of the states lies in shells that aren't named, such as most elements' outer s, or in no orbital, as between the atoms. Most metals' empty p shells aren't projected on, so their neighbours' counts and shares take in part of that weight.", "The remaining notes are on the crystal's structure and ground state.", "r²SCAN puts Cu's and Ag's filled d levels too high, so such a compound's gap is typically 0.8 to 1.5 eV too narrow, and can close."], "structure": {"cell": {"a": 9.641, "b": 5.172, "c": 13.609, "beta": 90.34}, "sites": [["Ag", "4e", 0, 0.0703, 0.25], ["Al", "4a", 0, 0, 0], ["Mo", "8f", 0.1732, 0.4637, 0.885], ["O", "8f", 0.0675, 0.1753, 0.8871], ["O", "8f", 0.0983, 0.3022, 0.4622], ["O", "8f", 0.1541, 0.107, 0.0743], ["O", "8f", 0.1736, 0.4079, 0.2681]], "relaxed_in": "r²SCAN", "starting_structure": "a guess, made by putting other elements into another crystal's structure, and relaxing or resizing it with learned potentials"}, "values": {"filled_shells": {"Ag 4d": {"electrons_per_atom": 9.9, "centre_eV": -0.96, "lower_mark_eV": -2.9, "upper_mark_eV": -0.2}, "Al 3p": {"electrons_per_atom": 0.6, "centre_eV": -5.3, "lower_mark_eV": -6.0, "upper_mark_eV": -2.9}, "Mo 4d": {"electrons_per_atom": 3.4, "centre_eV": -4.74, "lower_mark_eV": -6.0, "upper_mark_eV": -3.0}, "O 2p": {"electrons_per_atom": 4.8, "centre_eV": -3.19, "lower_mark_eV": -5.6, "upper_mark_eV": -1.3}}, "shares_within_0.3_eV_of_the_valence_band_top_percent": {"Ag 4d": 65, "O 2p": 30, "Mo 4d": 3, "the rest": 2}, "shares_within_0.3_eV_of_the_conduction_band_bottom_percent": {"Mo 4d": 56, "O 2p": 31, "Al 3p": 1, "the rest": 12}, "shares_of_the_highest_filled_state_percent": {"Ag 4d": 63, "O 2p": 32, "Mo 4d": 2, "the rest": 2}, "shares_of_the_lowest_empty_state_percent": {"Mo 4d": 52, "O 2p": 24, "Al 3p": 3, "the rest": 22}}, "ground_state": {"method": "r²SCAN", "program": "our DFT code", "energy_above_hull_meV_per_atom": 1, "magnetic_order": "none"}, "run_times": {"this_property": ["Our DFT code, r²SCAN single point with density of states (24 atoms, 108 k-points, 576-point k-mesh for the density of states): 44 s on 16 vCPUs (AMD EPYC)."]}}